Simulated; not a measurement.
{"series": "Core-level shifts of the host's atoms around a guest on a site of B next to C on a site of N in bulk hexagonal BN", "what_changes": "the guest and the charge, and with them at times the shape or the kind of site", "about": "These values are gathered from the members' own records, and the series may have further members that aren't given here. A pair of members is compared in the methods that have both. The methods disagree on it if two put it in opposite orders, each by more than any stated margin, and it's otherwise too close to tell if one is within that margin. Signs are counted likewise. A percentage is null where the mean size is within the margin. Agreement between methods doesn't show that they're right.", "quantities": [{"quantity": "the B 1s shift of the defect's own B, or else of the one whose bonds it changes most, or if our count of bonds finds none, of the one within 5.5 Å that has the largest initial-state shift, against its own site in the perfect crystal (or, if it's on none, the mean of the sites), in eV", "methods_and_checks": ["Each is a ΔSCF shift in VASP, with a whole core hole, on r²SCAN's structure in a cell of 168 sites, and is positive for a higher binding energy. A small v is a vacancy. This method missed its lab check: r²SCAN's shifts of hosts' atoms were a mean 56% off those measured for the same bonds at surfaces, at interfaces and in films, mostly too large at charged defects and too small at neutral ones, and its shifts of guests were 89% off. That of Si–H in silicon had the wrong sign, and no metal's line was checked. In our test on one pair of gas molecules, the frozen core of this PAW file for B made the B 1s shift 7% larger than all-electron ΔSCF's in PySCF."], "members": [{"member": "Al_B–C_N(+1)", "note": "The B is on or near a site of its own, 1.5 Å from the nearest part of the defect, and has 2 N at 1.42 to 1.45 Å and 1 C at 1.50 Å. With the hole the far atoms feel only part of the charge that they do of a hole in the perfect crystal (62% in PBEsol). So some charge may have fallen towards that hole, or another final state may lie close by, and this shift is less sure.", "r²SCAN": 0.14, "HSE06": 0.34, "PBEsol": 0.07}, {"member": "C_B–C_N(0)", "note": "The B is on or near a site of its own, 1.5 Å from the nearest part of the defect, and has 2 N at 1.44 to 1.45 Å and 1 C at 1.50 Å.", "r²SCAN": -1.19, "HSE06": -1.2, "PBEsol": -1.12}], "agreement": {"margin": 0.1, "all methods": {"on_each_member's_sign": {"agree": 1, "disagree": 0, "too_close_to_tell": 1}, "on_each_pair's_order": {"agree": 1, "disagree": 0}}, "HSE06 against r²SCAN": {"on_each_member's_sign": {"agree": 2, "disagree": 0}, "on_each_pair's_order": {"agree": 1, "disagree": 0}, "mean_difference": 0.095, "mean_absolute_difference_as_percent_of_the_mean_size": 15.8, "mean_absolute_difference_in_changes_between_members_as_percent_of_their_mean_size": 15.8}, "PBEsol against r²SCAN": {"on_each_member's_sign": {"agree": 1, "disagree": 0, "too_close_to_tell": 1}, "on_each_pair's_order": {"agree": 1, "disagree": 0}, "mean_difference": 0.0, "mean_absolute_difference_as_percent_of_the_mean_size": 10.5, "mean_absolute_difference_in_changes_between_members_as_percent_of_their_mean_size": 10.5}}}]}